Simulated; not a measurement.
{"property": "how strain changes a point defect's energies", "host": "zinc-blende GaAs", "formula": "GaAs", "defect": "Cu on a site of Ga paired with Sn on a site of Ga", "symbol": "Cu_Ga–Sn_Ga", "method": "Plane-wave PAW DFT, in a supercell of 256 sites with one k-point away from Γ, Gaussian smearing of 0.01 eV and no symmetry, at 0 K and without vibrations, dispersion or spin–orbit coupling. Each charge starts from its own lowest site, structure and spin, which a search of many sites, rebonded shapes and random moves had found in r²SCAN and HSE06, without strain and with an older build. HSE06 relaxed the atoms to 0.005 eV/Å without strain, and to 0.01 at each strain of the series. DD-r²SCAN and r²SCAN each moved the atoms again, without strain. Each method has its own lattice and elastic constants, and its cutoff's middle is 390 eV in HSE06, 450 eV in DD-r²SCAN and 450 eV in r²SCAN. DD-r²SCAN is a dielectric-dependent global hybrid on r²SCAN, whose 8.6% of exact exchange is the inverse of r²SCAN's optical permittivity. G₀W₀ gives only the slope of the host's gap, on r²SCAN's orbitals and lattice and among 6×6×6 k-points, and warned that its gap or screening isn't converged. Each relaxed cell was searched for lower electronic states, with an open shell's net spin held. A strained one starts from the unstrained structure and magnetic order, so another form may come lower under strain. Dipoles come from the stress less the perfect supercell's, averaged over the defect's own symmetry. Charged formation energies have Kumagai and Oba's correction, with r²SCAN's static permittivity and its slope in the strain. Their dipoles take the band edge's own slope, in place of the program's estimated offset.", "known_error": "Against measurements, and as a share of their mean size, HSE06 missed the volumes of 12 dopants in Si, Ge, GaAs and diamond by 20% on average, the pressure shifts of 16 levels in Si, Ge, GaAs and InP by 19%, and the traceless dipoles of 6 defects in Si and diamond by 26%, with every clear sign right. Most of those levels' shifts are largely the band's own. No other host was checked, and so no oxide or nitride.", "definitions": "Strain and stress are positive in tension. The conventional cell's a lies along x and its b in the plane of x and y, and tensors are listed as xx, yy, zz, yz, xz and xy. The elastic dipole is minus the formation energy's slope in the strain, with the atoms' chemical potentials fixed. The relaxation volume is that energy's slope in the pressure, where 1 Å³ is 6.24 meV/GPa. It's the crystal's change of volume at a fixed number of sites. An atom's listed neighbours are only its nearest, and may leave out bonds that are over about a tenth longer. A charged defect's values depend on where its electrons go, and have the Fermi level tied to the valence band's top unless they name the conduction band. Where a strain splits either edge, dipoles and slopes take its mean, while the series takes the highest valence state and the lowest conduction one. Under biaxial strain the crystal is a film on the named plane with a free face, and under uniaxial stress a bar along the named direction with free sides, both by linear elasticity. Slopes are for the printed orientation under each equivalent plane or direction. The series takes at each sign the one that lowers the energy most, as if the defect could turn. Each charge is oriented and turned by itself, so the difference of two charges' printed slopes needn't be a level's.", "notes": [], "host_crystal": {"space_group": "F-43m", "a_b_c_Å": {"HSE06": [5.684, 5.684, 5.684], "DD-r²SCAN": [5.658, 5.658, 5.658], "r²SCAN": [5.668, 5.668, 5.668]}, "volume_per_atom_Å3": {"HSE06": 22.95, "DD-r²SCAN": 22.64, "r²SCAN": 22.76}, "bulk_modulus_GPa": {"HSE06": 72, "DD-r²SCAN": 75, "r²SCAN": 72}, "elastic_constants_in_HSE06_GPa": {"C11": 117, "C12": 50, "C44": 60}, "band_gap_eV": {"HSE06": 1.28, "DD-r²SCAN": 1.4, "r²SCAN": 0.96}, "gap_under_pressure_meV_per_GPa": {"HSE06": 117.0, "DD-r²SCAN": 113.9, "r²SCAN": 110.7, "G₀W₀": 123.9}, "dipole_to_add_per_unit_charge_for_the_conduction_band_in_HSE06_eV": [8.4, 8.4, 8.4, 0.0, 0.0, 0.0]}, "states": [{"charge": 0, "net_spin_μB": 1, "structure_in_HSE06": {"point_group_within_0.04_Å": "1", "in_words": "One Sn has 4 As at 2.57 to 2.61 Å, and lies on a site of Ga, which in the perfect crystal has 4 neighbours at a mean 2.46 Å. One Cu has 4 As at 2.37 to 2.40 Å, and lies on a site of Ga, which in the perfect crystal has 4 neighbours at a mean 2.46 Å. The largest moments, in μB, are 0.22 on Cu, 0.17 on As and 0.10 on As.", "nearest_atoms_Å": ["Sn -1.42 -1.43 -0.03", "Cu 1.42 1.43 0.03", "As 2.83 2.74 -1.36", "As 0.04 2.72 1.46", "As 0.10 0.09 -1.45", "As 2.79 0.04 1.44", "As -2.95 -2.97 -1.47", "As 0.05 -2.93 1.51", "As -2.92 0.03 1.52"]}, "Bader_charges_and_volumes_in_HSE06": "Sn +0.85 e and 23.8 Å³; Cu +0.23 e and 15.9 Å³; the perfect host's As -0.82 e and 29.4 Å³; the perfect host's Ga +0.82 e and 16.5 Å³", "relaxation_volume_Å3": {"HSE06": 6.1, "DD-r²SCAN": 6.0, "r²SCAN": 5.9}, "slopes_of_the_formation_energy": {"meV_per_%_of_biaxial_strain": {"(0 0 1)": {"HSE06": -2, "DD-r²SCAN": -3, "r²SCAN": -3}, "(0 1 0)": {"HSE06": -67, "DD-r²SCAN": -69, "r²SCAN": -66}, "(1 0 0)": {"HSE06": -24, "DD-r²SCAN": -25, "r²SCAN": -23}}, "meV_per_%_of_strain_under_uniaxial_stress": {"[1 1 0]": {"HSE06": -29, "DD-r²SCAN": -29, "r²SCAN": -29}, "[1 -1 0]": {"HSE06": 27, "DD-r²SCAN": 26, "r²SCAN": 26}, "[1 0 -1]": {"HSE06": -40, "DD-r²SCAN": -40, "r²SCAN": -38}, "[0 1 1]": {"HSE06": -23, "DD-r²SCAN": -22, "r²SCAN": -19}, "[0 1 -1]": {"HSE06": -1, "DD-r²SCAN": -2, "r²SCAN": -3}, "[1 0 1]": {"HSE06": -26, "DD-r²SCAN": -27, "r²SCAN": -27}}}}, {"charge": -1, "net_spin_μB": 0, "structure_in_HSE06": {"point_group_within_0.04_Å": "m", "in_words": "One Cu has 4 As at 2.37 Å, and lies on a site of Ga, which in the perfect crystal has 4 neighbours at a mean 2.46 Å. One Sn has 4 As at 2.57 to 2.61 Å, and lies on a site of Ga, which in the perfect crystal has 4 neighbours at a mean 2.46 Å.", "nearest_atoms_Å": ["Cu -1.42 -1.42 0.04", "Sn 1.42 1.42 -0.04", "As -2.77 -2.77 -1.36", "As -0.02 -2.77 1.39", "As -2.77 -0.01 1.39", "As -0.11 -0.11 -1.44", "As 2.96 2.96 -1.48", "As 2.92 -0.05 1.51", "As -0.05 2.92 1.51"]}, "Bader_charges_and_volumes_in_HSE06": "Cu +0.18 e and 15.9 Å³; Sn +0.84 e and 23.9 Å³", "elastic_dipole_eV": {"HSE06": [2.9, 0.1, 0.1, 0.0], "DD-r²SCAN": [2.8, 2.8, 3.0, 0.1, 0.1, 0.0], "r²SCAN": [2.8, 0.1, 0.1, 0.0]}, "relaxation_volume_Å3": {"HSE06": 6.2, "DD-r²SCAN": 6.1, "r²SCAN": 6.0}, "relaxation_volume_with_the_Fermi_level_at_the_conduction_band_Å3": {"HSE06": -12.6, "DD-r²SCAN": -12.1, "r²SCAN": -11.7}, "slopes_of_the_formation_energy": {"meV_per_%_of_biaxial_strain": {"(0 0 1)": {"HSE06": -30, "DD-r²SCAN": -31, "r²SCAN": -30}, "(0 1 0), (1 0 0)": {"HSE06": -33, "DD-r²SCAN": -34, "r²SCAN": -32}}, "meV_per_%_of_strain_under_uniaxial_stress": {"[1 1 0], [1 -1 0], [1 0 -1], [0 1 -1]": {"HSE06": -15, "DD-r²SCAN": -15, "r²SCAN": -15}, "[0 1 1], [1 0 1]": {"HSE06": -17, "DD-r²SCAN": -18, "r²SCAN": -17}}}}], "levels": [{"transition": "(0/-1)", "above_the_valence_band_eV": {"HSE06": 0.27, "DD-r²SCAN": 0.33, "r²SCAN": 0.2}, "growth_of_its_distance_from_the_valence_band_meV_per_GPa": {"HSE06": 1, "DD-r²SCAN": 1, "r²SCAN": 1}, "growth_of_its_distance_from_the_conduction_band_meV_per_GPa": {"HSE06": 116, "DD-r²SCAN": 113, "r²SCAN": 110}}], "agreement_of_the_methods": "Each of the defect's volumes and slopes has 3 methods. Of the 15 that aren't close to zero, they agree on every sign, and their range is a median 5% of the largest size. With r²SCAN in a supercell of 440 sites with its own shape and k-point, the relaxation volume of the charge 0 is 5.8 Å³ against 5.9, which differs by 1% of the host's volume per atom. Its dipole's components change by up to 1.2 eV and its principal values by 0.2, of at most 4.8, so its shape and the slopes that follow from it aren't settled. With r²SCAN in a supercell of 440 sites with its own shape and k-point, the relaxation volume of the charge -1 is 6.0 Å³ against 6.0, which differs by 0% of the host's volume per atom. Its dipole's components change by up to 0.0 eV and its principal values by 0.0, of at most 2.9.", "series_in_HSE06": {"hydrostatic_pressure": {"volume_change_%": [-1.5, 0.0, 1.5], "pressure_GPa": [1.12, 0.0, -1.04], "band_gap_eV": [1.413, 1.285, 1.158], "charge_0": {"change_in_formation_energy_meV": [41, 0, -41], "mean_distance_from_Sn_to_its_4_nearest_As_Å": [2.588, 2.599, 2.61], "mean_distance_from_Cu_to_its_4_nearest_As_Å": [2.372, 2.386, 2.4]}, "charge_-1": {"change_in_formation_energy_meV": [42, 0, -43], "mean_distance_from_Cu_to_its_4_nearest_As_Å": [2.357, 2.37, 2.384], "mean_distance_from_Sn_to_its_4_nearest_As_Å": [2.59, 2.601, 2.611]}, "(0/-1)_above_the_valence_band_eV": [0.27, 0.269, 0.267]}, "biaxial_strain_on_(0 0 1)_unless_another_is_named": {"strain_%": [-2.0, -1.0, 0.0, 1.0, 2.0], "stress_GPa": [-2.67, -1.29, 0.0, 1.2, 2.32], "volume_change_per_unit_strain": 1.15, "band_gap_eV": [1.392, 1.342, 1.285, 1.114, 0.947], "rise_of_the_valence_top_beyond_its_mean_slope_meV": [82, 39, 0, 72, 141], "what_spin–orbit_coupling_would_add_to_that_rise_meV": [1, 1, 0, -29, -48], "charge_0": {"plane": ["(0 0 1)", "(0 0 1)", null, "(0 1 0)", "(0 1 0)"], "change_in_formation_energy_meV": [-20, -6, 0, -81, -166], "mean_distance_from_Sn_to_its_4_nearest_As_Å": [2.583, 2.591, 2.599, 2.61, 2.62], "mean_distance_from_Cu_to_its_4_nearest_As_Å": [2.365, 2.375, 2.386, 2.397, 2.408]}, "charge_-1": {"plane": ["(0 0 1)", "(0 0 1)", null, "(0 1 0)", "(0 1 0)"], "change_in_formation_energy_meV": [-29, -10, 0, -107, -213], "mean_distance_from_Cu_to_its_4_nearest_As_Å": [2.352, 2.361, 2.37, 2.381, 2.392], "mean_distance_from_Sn_to_its_4_nearest_As_Å": [2.585, 2.593, 2.601, 2.609, 2.618]}, "(0/-1)_above_the_valence_band_eV": [0.26, 0.264, 0.269, 0.243, 0.222]}, "uniaxial_stress_along_[1 1 0]_unless_another_is_named": {"strain_%": [-1.0, 0.0, 1.0], "stress_GPa": [-1.25, 0.0, 1.19], "volume_change_per_unit_strain": 0.56, "band_gap_eV": [1.27, 1.285, 1.2], "rise_of_the_valence_top_beyond_its_mean_slope_meV": [59, 0, 34], "what_spin–orbit_coupling_would_add_to_that_rise_meV": [-24, 0, -7], "charge_0": {"direction": ["[1 -1 0]", null, "[1 0 -1]"], "change_in_formation_energy_meV": [-38, 0, -43], "mean_distance_from_Sn_to_its_4_nearest_As_Å": [2.594, 2.599, 2.604], "mean_distance_from_Cu_to_its_4_nearest_As_Å": [2.38, 2.386, 2.392]}, "charge_-1": {"direction": ["[1 1 0]", null, "[0 1 1]"], "change_in_formation_energy_meV": [-46, 0, -52], "mean_distance_from_Cu_to_its_4_nearest_As_Å": [2.366, 2.37, 2.376], "mean_distance_from_Sn_to_its_4_nearest_As_Å": [2.597, 2.601, 2.605]}, "(0/-1)_above_the_valence_band_eV": [0.26, 0.269, 0.259]}}, "run_times": ["HSE06 relaxation and search for lower states of the perfect supercell, in the DFT code (256 atoms): 90 s on one H200.", "HSE06 relaxation and search for lower states, in the DFT code, 2 runs (256 atoms): 111 to 153 s each on one H100.", "HSE06 relaxations and searches for lower states under strain of the perfect supercell, in the DFT code, 7 runs (256 atoms): 169 to 315 s each on one H200.", "HSE06 relaxations and searches for lower states under strain, in the DFT code, 2 runs (256 atoms): 845 to 1,035 s each on one H100.", "DD-r²SCAN relaxation and search for lower states of the perfect supercell, in the DFT code (256 atoms): 122 s on one H200.", "DD-r²SCAN relaxation and search for lower states, in the DFT code, 2 runs (256 atoms): 131 to 194 s each on one H100.", "r²SCAN relaxation and search for lower states of the perfect supercell, in the DFT code, 2 runs (256 to 440 atoms): 281 to 2,021 s each on 32 vCPUs (AMD EPYC, Intel Xeon Platinum 8488C).", "r²SCAN relaxation and search for lower states, in the DFT code, 4 runs (256 to 440 atoms): 750 to 5,063 s each on 32 vCPUs (AMD EPYC, AMD EPYC 9755).", "r²SCAN relaxation and search for lower states, in the DFT code, in which at least one calculation stopped for want of memory (440 atoms): 2,214 s on 32 vCPUs (AMD EPYC 9755)."]}